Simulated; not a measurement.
{"formula": "Sr2Sn3O8", "space_group": "C2/m", "property": "orbital make-up of the electronic states", "method": {"name": "r²SCAN, with Löwdin's projections of the states", "program": "our DFT code", "known_error": "In our tests on 61 crystals, our DFT code and VASP agreed within 0.05 eV on a centre and 1 point on a share nine times in ten, but another choice of orbitals often changes a share by 10 to 60% of itself, and typically moves a centre by 0.1 eV, or by 0.3 for an early metal's d and 0.7 for a metal's p."}, "notes": ["Our DFT code projects the states on free atoms' orbitals, made orthogonal by Löwdin's method, and our own script averages over energy, so counts and shares are approximate.", "A shell's centre is the mean energy of the middle 80% of its filled states, over all its element's atoms, and its marks are the means around their 10% and 90% points. Its count includes its share of the bonds, so a formally empty shell has one too.", "What a shell has below the lowest energy that is counted, as in the 2s bands of N, O and F, is left out, so its count can be short.", "Energies are from the valence-band top, and states are counted down to −12 eV, or −17 for Sn 5s. A shell may have gaps between its marks, so its centre is a mean and needn't be a level. Weight in a distant band can pull a mark far out, and the centre too.", "The shares of the highest filled and the lowest empty state are means over any states that are degenerate with them. Those within 0.3 eV can differ, since a flatter band nearby can outweigh that state.", "The empty d shell of Sr is projected on for the shares, and not for the counts.", "The d shell of Sr is wide enough to take in part of the neighbours' states, so its weight in the filled states can be too high.", "These states are calculated without spin–orbit coupling, which would split Sn 5p.", "The remaining notes are on the crystal's structure and ground state.", "The gap in r²SCAN is typically 20 to 30% too narrow, by our tests."], "caution": "Some of these results are doubtful; see the notes after them.", "values": {"filled_shells": {"Sn 5s": {"electrons_per_atom": 0.7, "centre_eV": -5.7, "lower_mark_eV": -7.1, "upper_mark_eV": -4.7}, "Sn 5p": {"electrons_per_atom": 0.9, "centre_eV": -3.14, "lower_mark_eV": -4.1, "upper_mark_eV": -1.8}, "O 2p": {"electrons_per_atom": 5.1, "centre_eV": -1.64, "lower_mark_eV": -4.4, "upper_mark_eV": -0.3}}, "shares_within_0.3_eV_of_the_valence_band_top_percent": {"O 2p": 96, "Sr 4d": 2, "the rest": 2}, "shares_within_0.3_eV_of_the_conduction_band_bottom_percent": {"Sn 5s": 27, "O 2p": 15, "Sr 4d": 3, "Sn 5p": 1, "the rest": 55}, "shares_of_the_highest_filled_state_percent": {"O 2p": 97, "Sr 4d": 1, "the rest": 2}, "shares_of_the_lowest_empty_state_percent": {"Sn 5s": 26, "O 2p": 12, "Sr 4d": 3, "the rest": 59}}, "structure": {"cell": {"a": 11.925, "b": 6.432, "c": 5.405, "beta": 110.43}, "sites": [["Sr", "4i", 0.2804, 0, 0.8384], ["Sn", "2a", 0, 0, 0], ["Sn", "4h", 0, 0.2609, 0.5], ["O", "4i", 0.0965, 0, 0.4083], ["O", "4i", 0.3932, 0, 0.5375], ["O", "8j", 0.1012, 0.2183, 0.8915]], "relaxed_in": "r²SCAN", "starting_structure": "a guess, made by putting other elements into a structure that a learned potential had relaxed, and scaling its cell"}, "ground_state": {"method": "r²SCAN", "program": "our DFT code", "energy_above_hull_meV_per_atom": 20, "magnetic_order": "none"}, "notes_on_the_results": {"notes": ["The rest of the states lies in shells that aren't named, such as most elements' outer s, or in no orbital, as between the atoms. At the conduction-band bottom it is so large that the named shells are a poor description. Most metals' empty p shells aren't projected on, so their neighbours' counts and shares take in part of that weight."]}, "run_times": {"this_property": ["Our DFT code, r²SCAN single point with density of states, 2 runs (13 atoms, 5×5×5 k-mesh, 1,100-point k-mesh for the density of states): 23 s each on 16 vCPUs (AMD EPYC).", "Of these, the runs added for the analysis of the shells (methods run: r²SCAN) used 6.1 vCPU-minutes.", "Of these, the runs added for the analysis of the band edges (methods run: r²SCAN) used 6.1 vCPU-minutes.", "A calculation may also rest on runs that weren't added for it."]}}